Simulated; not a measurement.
{"material": "Pm-3m ScPt(110) on I-42m Zr₃GeO₈(101)", "family": "metals on semiconductors and insulators", "design": {"substrate": "Zr3GeO8", "film": "ScPt", "fit": 1}, "method": "One abrupt interface between two stoichiometric slabs in vacuum, at 0 K, with the film strained to the substrate. Indices are on the axes of each space group's standard setting. Each crystal was relaxed beforehand in r²SCAN+rVV10 in VASP. The learned potential PET-MAD ranked its faces and endings, and with D3 chose the arrangement, and but for magnetic metals and some other magnets set the film's thinning and inner displacements and each slab's far face, which DFT holds as they are. r²SCAN+rVV10 in our DFT code (PAW, 480 eV, dipole correction) relaxed up to 6 Å on each side of the interface, and the same atoms of each slab alone, for up to three pairs of endings. The values are those of the pair with the highest work of separation less the cost of its two cuts, which is the potential's less what the bare slabs gain in DFT. Band edges are those of the unstrained bulk crystals in HSE06, plus any spin–orbit shift from r²SCAN in VASP, lined up by the atoms' potentials in each slab's middle, and followed to the interface along any field there.", "check_against_measurements": {"summary": "The barriers were compared with published measurements on 249 pairs, whatever face was measured and with a pair's two barriers related by its measured gap, and were 0.45 eV off for electrons and 0.53 for holes (root mean square), with the largest misses on wide gaps. Their differences between two substrates under one metal beat predicting none, though for electrons only narrowly without the gaps of over 5 eV, but those between two metals on one substrate didn't: they were 0.44 eV off against 0.38, though 70% of those measured at 0.2 eV or more had the right sign. The works were compared with those of 62 pairs, mostly from liquid drops on ceramics or glass and then raised by 28% (the median by which the solid metals' calculated surface energies exceed their liquids' measured surface tensions), and were 0.76 J/m² too high on average, most of all on nitrides, SiC and diamond, and their differences were worse than predicting none (1.04 against 0.54 J/m²). The dipole is unchecked. Where two metals' barriers were calculated to differ by 0.65 eV or more, the measured difference was typically a third of that, so a ranking of metals is the calculation's, and may not hold in real contacts. The 25 electron barriers that were calculated at 0.6 eV or less, with 1.5 eV or more for holes, were 0.5 eV too low on average. About a fifth of the library was added after this comparison: most of its magnets, ordered alloys and semimetals, every crystal of over 24 atoms, and those with Pr, Nd or a noble gas. Eleven electron barriers with those metals, seven of them Cr's, were then 0.77 eV off, or 0.43 without Cr on BN, which was 2.2 eV too low. Three more were stopped unfinished.", "properties": {"electron barrier": {"bar": "missed, with an error in a change of substrate of 0.63 eV, against a bar of 0.40 and 1.31 for predicting no change", "least_change_taken_as_resolved": "0.65 eV"}, "hole barrier": {"bar": "missed, with an error in a change of substrate of 0.80 eV, against a bar of 0.40 and 1.71 for predicting no change", "least_change_taken_as_resolved": "0.8 eV"}}, "failed": {"a barrier's change between two metals on one substrate": "an error of 0.44 eV, against a bar of 0.40 and 0.38 for predicting no change", "work of separation": "an error in a change of 1.04 J/m², against a bar of 0.45 and 0.54 for predicting no change"}}, "known_limit": "Against measurements of liquid metals on crystals with a gap, this method's works of separation did worse than predicting no change. They are those of ideal, clean faces, and can be many times the measured ones, above all on diamond, SiC and nitrides. Our DFT code often warns that a k-mesh, which is shifted off Γ, lacks the crystal's symmetry. For 107 bulk crystals with that warning, the HSE06 gaps were within 0.1 eV of VASP's. Its effect on the slabs is untested.", "warnings": ["Nothing tests how far the two crystals would react in time, or whether this interface could be grown. Other faces, endings or oxygen contents can give very different values."], "caution": "Some of these results are doubtful; see the notes after them.", "substrate": {"formula": "Zr3GeO8", "space_group": "I-42m", "lattice_lengths_A": [5.009, 5.009, 10.454], "face": "(101)", "cells_in_the_ending": 1, "outer_planes_before_relaxing": "O, ZrO at 0.6 Å, ZrO at 1.5 Å, O at 1.8 Å (the cut goes through a plane of O₂, and leaves it partly filled, with O)", "on_the_relaxed_bare_face": "each element's outermost atom lies at a depth of 0.0 Å for O, 0.7 Å for Zr and 3.9 Å for Ge", "hse06_gap_eV": 5.72, "r2scan_rvv10_gap_without_spin_orbit_coupling_eV": 4.58, "spin_orbit_coupling_included": true, "bare_ionisation_energy_eV": 7.41, "bare_electron_affinity_eV": 1.69}, "film": {"formula": "ScPt", "space_group": "Pm-3m", "lattice_lengths_A": [3.282, 3.282, 3.282], "face": "(110)", "cells_in_the_ending": 1, "outer_planes_before_relaxing": "ScPt, ScPt at 2.3 Å", "on_the_relaxed_bare_face": "each element's outermost atom lies at a depth of 0.0 Å for Sc and 0.3 Å for Pt", "note": "The lattice lengths are the unstrained crystal's, and the bare levels the strained film's.", "bare_work_function_eV": 3.81}, "fit": "6 cells of ScPt(110) on 3 of Zr₃GeO₈(101), with [001] along [11-1], in 87.1 Å² and 204 atoms; the film is strained by −0.4% and −4.3% in the plane and +2.8% along its normal", "values": {"electron_barrier_eV": 1.19, "hole_barrier_eV": 4.53, "work_of_separation_J_per_m2": 2.63, "shortest_distance_across_A": 1.99, "interface_dipole_eV": 0.93}, "standard_errors": {}, "definitions": {"electron_barrier_eV": "The substrate's conduction edge less the Fermi level.", "hole_barrier_eV": "The Fermi level less the substrate's valence edge.", "work_of_separation_J_per_m2": "The energy to part the interface into two relaxed slabs, with the film still strained.", "shortest_distance_across_A": "The shortest distance between an atom of the substrate and one of the film.", "interface_dipole_eV": "How far joining raises the film's levels against the substrate's, from where a common vacuum level puts them."}, "search": ["the learned potential PET-MAD, with D3's dispersion, relaxed 30 placings of 3 pairs of endings, and has a work of separation of 2.86 J/m² for this one", "Zr₃GeO₈ ends, before relaxing and in one cell of its face, in O, ZrO at 0.6 Å, ZrO at 1.5 Å, O at 1.8 Å (the cut goes through a plane of O₂, and leaves it partly filled, with O)", "ScPt ends, before relaxing and in one cell of its face, in ScPt, ScPt at 2.3 Å"], "other_endings": ["in the same DFT with Zr₃GeO₈ ending in ZrO, O at 0.3 Å, ZrO at 1.2 Å, O₂ at 1.8 Å, which ranks 0.32 J/m² behind: electron barrier 1.29 eV, hole barrier 4.43 eV, dipole +0.79 eV and work of separation 2.14 J/m², with a bare ionisation energy of 7.44 eV for Zr₃GeO₈ and Sc–O nearest across (its joined cell's furthest atom, of Sc, moved 1.32 Å; less sure, for a rearranged joined cell)", "in the same DFT with Zr₃GeO₈ ending in ZrO, O₂ at 0.8 Å, Ge at 1.4 Å, O₂ at 2.0 Å, which ranks 0.48 J/m² behind: electron barrier 0.91 eV, hole barrier 4.80 eV, dipole +1.33 eV and work of separation 1.97 J/m², with a bare ionisation energy of 7.28 eV for Zr₃GeO₈ and Sc–O nearest across (its joined cell's furthest atom, of Sc, moved 1.14 Å)"], "bonding": "shortest distance across 1.99 Å (Sc–O, the film's atom first); contacts within 1.17 times their covalent radii and 0.7 Å of both atoms' shortest: Sc–O 9.2 per nm² at 1.99–2.37 Å, Pt–Zr 4.6 per nm² at 2.64–3.13 Å", "structure": {"cell_A": [[-2.504, 5.796, 0.0], [-12.522, -5.796, 0.0], [0.0, 0.0, 43.2]], "symbols": "O Ge O O Zr O O Zr O O Zr O O Ge O O Zr O O Zr O O Zr O O Ge O O Zr O O Zr O O Zr O O Ge O O Zr O O Zr O O Zr O O Ge O O Zr O O Zr O O Zr O O Ge O O Zr O O Zr O O Zr O O Ge O O Zr O O Zr O O Zr O O Ge O O Zr O O Zr O O Zr O O Ge O O Zr O O Zr O O Zr O O Ge O O Zr O O Zr O O Zr O O Ge O O Zr O O Zr O O Zr O O Ge O O Zr O O Zr O O Zr O Sc Pt Sc Pt Sc Pt Sc Pt Sc Pt Sc Pt Sc Pt Sc Pt Sc Pt Sc Pt Sc Pt Sc Pt Sc Pt Sc Pt Sc Pt Sc Pt Sc Pt Sc Pt Sc Pt Sc Pt Sc Pt Sc Pt Sc Pt Sc Pt Sc Pt Sc Pt Sc Pt Sc Pt Sc Pt Sc Pt", "substrate_atoms": 144, "positions_from_the_learned_potential_A": [[-8.96, 2.66, 7.03], [-5.45, -2.1, 7.97], [-0.92, -0.42, 8.15], [-8.43, 0.33, 8.24], [-4.92, 1.47, 8.57], [-6.35, 3.43, 8.59], [-3.89, 3.19, 9.54], [-2.52, -0.63, 9.7], [-6.5, 1.21, 10.0], [-8.97, 0.8, 10.67], [-7.46, 2.69, 10.97], [-5.96, 4.0, 11.31], [-3.56, 4.85, 11.51], [-5.02, 0.37, 12.03], [-6.08, 1.69, 12.6], [-8.5, 2.54, 12.69], [-5.01, 3.82, 13.17], [-8.95, 0.0, 13.41], [-1.52, -0.46, 14.13], [-7.51, 1.47, 14.3], [-6.53, 3.39, 14.47], [-3.94, 2.93, 15.19], [-5.01, -0.89, 15.43], [-8.5, 0.39, 15.9], [-6.08, 1.24, 16.0], [-5.01, 2.55, 16.55], [-6.08, 3.86, 17.11], [-3.49, 4.7, 17.21], [-7.51, 0.19, 17.68], [-8.95, 2.17, 17.92], [-6.53, 1.71, 18.64], [-5.01, -2.16, 18.81], [-4.02, -0.24, 18.98], [-3.93, 5.13, 19.73], [-4.99, 1.28, 19.89], [-8.47, 2.53, 20.45], [-6.11, 3.47, 20.59], [-2.54, -0.99, 21.05], [-8.67, 0.15, 21.61], [-6.07, 1.11, 21.72], [-7.46, 2.55, 22.24], [-3.99, 4.35, 22.44], [-4.05, -1.62, 23.26], [-10.07, -0.0, 23.28], [-8.85, 1.81, 23.57], [-6.35, 1.82, 24.24], [-4.98, 3.49, 24.32], [-3.52, 4.95, 24.94], [-3.95, 2.66, 7.03], [-2.95, 3.69, 7.97], [-10.94, -0.42, 8.15], [-3.42, 0.33, 8.24], [-12.43, -4.33, 8.57], [-13.86, -2.37, 8.59], [-11.41, -2.61, 9.54], [-12.54, -0.63, 9.7], [-1.49, 1.21, 10.0], [-3.96, 0.8, 10.67], [-2.45, 2.69, 10.97], [-13.47, -1.79, 11.31], [-11.07, -0.94, 11.51], [-12.54, -5.42, 12.03], [-1.07, 1.69, 12.6], [-3.49, 2.54, 12.69], [-12.52, -1.97, 13.17], [-3.94, 0.0, 13.41], [-11.54, -0.46, 14.13], [-2.5, 1.47, 14.3], [-1.52, 3.39, 14.47], [-11.45, -2.86, 15.19], [-2.5, 4.91, 15.43], [-3.49, 0.39, 15.9], [-1.07, 1.24, 16.0], [-12.52, -3.25, 16.55], [-13.59, -1.94, 17.11], [-11.0, -1.09, 17.21], [-2.5, 0.19, 17.68], [-3.94, 2.17, 17.92], [-1.52, 1.71, 18.64], [-2.5, 3.63, 18.81], [-14.04, -0.24, 18.98], [-11.44, -0.68, 19.73], [-12.5, -4.52, 19.87], [-3.51, 2.6, 20.43], [-13.64, -2.34, 20.58], [-12.54, -1.05, 21.06], [-3.6, 0.33, 21.6], [-1.0, 1.11, 21.7], [-2.49, 2.43, 22.19], [-11.51, -1.49, 22.47], [-14.09, -1.75, 23.28], [-5.18, 0.2, 23.31], [-3.92, 1.91, 23.56], [-1.33, 1.61, 24.17], [-12.52, -2.47, 24.32], [-10.93, -1.2, 24.98], [-11.46, -3.13, 7.03], [-10.46, -2.1, 7.97], [-5.93, -0.42, 8.15], [-13.44, 0.33, 8.24], [-9.93, 1.47, 8.57], [-8.85, -2.37, 8.59], [-6.4, -2.61, 9.54], [-7.53, -0.63, 9.7], [-11.5, 1.21, 10.0], [-11.47, -5.0, 10.67], [-9.96, -3.1, 10.97], [-8.46, -1.79, 11.31], [-6.06, -0.94, 11.51], [-10.03, 0.37, 12.03], [-11.09, 1.69, 12.6], [-11.0, -3.26, 12.69], [-7.51, -1.97, 13.17], [-13.96, 0.0, 13.41], [-6.53, -0.46, 14.13], [-10.02, -4.33, 14.3], [-9.03, -2.4, 14.47], [-6.44, -2.86, 15.19], [-10.02, -0.89, 15.43], [-13.51, 0.39, 15.9], [-11.09, 1.24, 16.0], [-7.51, -3.25, 16.55], [-8.58, -1.94, 17.11], [-5.99, -1.09, 17.21], [-12.52, 0.19, 17.68], [-11.45, -3.63, 17.92], [-9.03, -4.09, 18.64], [-10.02, -2.16, 18.81], [-9.03, -0.24, 18.98], [-6.44, -0.69, 19.72], [-9.99, 1.28, 19.91], [-11.03, -3.2, 20.44], [-8.6, -2.42, 20.55], [-7.55, -1.08, 21.03], [-13.58, 0.28, 21.61], [-11.01, 1.08, 21.75], [-10.01, -3.45, 22.16], [-6.47, -1.53, 22.39], [-9.06, -1.92, 23.29], [-0.08, 0.12, 23.27], [-11.36, -3.97, 23.61], [-11.23, 1.36, 24.36], [-7.46, -2.5, 24.34], [-6.22, -0.87, 24.76], [-1.66, 1.25, 36.17], [-12.72, -2.13, 35.9], [-12.09, -3.58, 33.74], [-2.28, 2.7, 33.81], [-1.65, 1.25, 31.41], [-12.71, -2.13, 31.41], [-12.13, -3.63, 29.14], [-2.32, 2.65, 29.14], [-1.79, 1.0, 26.09], [-12.96, -2.41, 26.97], [-10.01, -2.61, 36.17], [-8.55, -0.2, 35.9], [-7.92, -1.65, 33.74], [-10.63, -1.16, 33.81], [-10.0, -2.61, 31.41], [-8.54, -0.19, 31.41], [-7.99, -1.62, 29.13], [-10.76, -1.19, 28.95], [-10.14, -2.39, 26.6], [-8.61, -0.14, 26.98], [-5.83, -0.68, 36.17], [-4.37, 1.74, 35.9], [-3.74, 0.29, 33.74], [-6.46, 0.77, 33.81], [-5.82, -0.68, 31.41], [-4.36, 1.74, 31.41], [-3.77, 0.26, 29.04], [-6.49, 0.78, 28.98], [-5.88, -0.79, 26.71], [-4.39, 1.75, 26.89], [-2.91, 4.15, 36.17], [-11.47, -5.03, 35.9], [-13.34, -0.68, 33.74], [-1.03, -0.2, 33.81], [-2.9, 4.15, 31.41], [-11.46, -5.02, 31.41], [-13.38, -0.66, 29.02], [-1.14, -0.23, 28.88], [-2.9, 4.13, 26.71], [-11.49, -4.88, 26.93], [-11.26, 0.29, 36.17], [-7.29, -3.09, 35.9], [-9.17, 1.25, 33.74], [-9.38, -4.06, 33.81], [-11.25, 0.29, 31.41], [-7.29, -3.09, 31.41], [-9.23, 1.23, 29.1], [-9.39, -4.04, 28.99], [-11.38, 0.46, 26.21], [-7.38, -3.08, 26.98], [-7.08, 2.22, 36.17], [-3.12, -1.16, 35.9], [-5.0, 3.18, 33.74], [-5.21, -2.13, 33.81], [-7.08, 2.22, 31.41], [-3.11, -1.16, 31.41], [-5.03, 3.13, 29.09], [-5.27, -2.2, 29.11], [-7.16, 1.99, 26.18], [-3.34, -1.45, 26.89]], "relaxed_positions_A": [[-8.96, 2.66, 7.03], [-5.45, -2.1, 7.97], [-0.92, -0.42, 8.15], [-8.43, 0.33, 8.24], [-4.92, 1.47, 8.57], [-6.35, 3.43, 8.59], [-3.89, 3.19, 9.54], [-2.52, -0.63, 9.7], [-6.5, 1.21, 10.0], [-8.97, 0.8, 10.67], [-7.46, 2.69, 10.97], [-5.96, 4.0, 11.31], [-3.56, 4.85, 11.51], [-5.02, 0.37, 12.03], [-6.08, 1.69, 12.6], [-8.5, 2.54, 12.69], [-5.01, 3.82, 13.17], [-8.95, 0.0, 13.41], [-1.52, -0.46, 14.13], [-7.51, 1.47, 14.3], [-6.53, 3.39, 14.47], [-3.94, 2.93, 15.19], [-5.01, -0.89, 15.43], [-8.5, 0.39, 15.9], [-6.08, 1.24, 16.0], [-5.01, 2.55, 16.55], [-6.08, 3.86, 17.11], [-3.49, 4.7, 17.21], [-7.51, 0.19, 17.68], [-8.95, 2.17, 17.92], [-6.53, 1.71, 18.64], [-5.01, -2.16, 18.81], [-4.02, -0.24, 18.98], [-3.95, 5.12, 19.7], [-4.99, 1.29, 19.95], [-8.45, 2.52, 20.43], [-6.1, 3.46, 20.56], [-2.55, -0.98, 21.05], [-8.72, 0.12, 21.57], [-6.11, 1.11, 21.71], [-7.46, 2.58, 22.27], [-3.99, 4.35, 22.42], [-4.05, -1.6, 23.24], [-10.1, -0.01, 23.3], [-8.88, 1.81, 23.51], [-6.4, 1.83, 24.24], [-5.01, 3.49, 24.35], [-3.54, 4.92, 24.93], [-3.95, 2.66, 7.03], [-2.95, 3.69, 7.97], [-10.94, -0.42, 8.15], [-3.42, 0.33, 8.24], [-12.43, -4.33, 8.57], [-13.86, -2.37, 8.59], [-11.41, -2.61, 9.54], [-12.54, -0.63, 9.7], [-1.49, 1.21, 10.0], [-3.96, 0.8, 10.67], [-2.45, 2.69, 10.97], [-13.47, -1.79, 11.31], [-11.07, -0.94, 11.51], [-12.54, -5.42, 12.03], [-1.07, 1.69, 12.6], [-3.49, 2.54, 12.69], [-12.52, -1.97, 13.17], [-3.94, 0.0, 13.41], [-11.54, -0.46, 14.13], [-2.5, 1.47, 14.3], [-1.52, 3.39, 14.47], [-11.45, -2.86, 15.19], [-2.5, 4.91, 15.43], [-3.49, 0.39, 15.9], [-1.07, 1.24, 16.0], [-12.52, -3.25, 16.55], [-13.59, -1.94, 17.11], [-11.0, -1.09, 17.21], [-2.5, 0.19, 17.68], [-3.94, 2.17, 17.92], [-1.52, 1.71, 18.64], [-2.5, 3.63, 18.81], [-14.04, -0.24, 18.98], [-11.46, -0.7, 19.7], [-12.51, -4.52, 19.92], [-3.5, 2.6, 20.42], [-13.62, -2.37, 20.54], [-12.55, -1.05, 21.05], [-3.63, 0.32, 21.56], [-1.03, 1.1, 21.69], [-2.51, 2.43, 22.23], [-11.51, -1.51, 22.43], [-14.1, -1.76, 23.26], [-5.22, 0.19, 23.35], [-3.95, 1.91, 23.55], [-1.36, 1.59, 24.17], [-12.56, -2.49, 24.34], [-10.96, -1.21, 24.96], [-11.46, -3.13, 7.03], [-10.46, -2.1, 7.97], [-5.93, -0.42, 8.15], [-13.44, 0.33, 8.24], [-9.93, 1.47, 8.57], [-8.85, -2.37, 8.59], [-6.4, -2.61, 9.54], [-7.53, -0.63, 9.7], [-11.5, 1.21, 10.0], [-11.47, -5.0, 10.67], [-9.96, -3.1, 10.97], [-8.46, -1.79, 11.31], [-6.06, -0.94, 11.51], [-10.03, 0.37, 12.03], [-11.09, 1.69, 12.6], [-11.0, -3.26, 12.69], [-7.51, -1.97, 13.17], [-13.96, 0.0, 13.41], [-6.53, -0.46, 14.13], [-10.02, -4.33, 14.3], [-9.03, -2.4, 14.47], [-6.44, -2.86, 15.19], [-10.02, -0.89, 15.43], [-13.51, 0.39, 15.9], [-11.09, 1.24, 16.0], [-7.51, -3.25, 16.55], [-8.58, -1.94, 17.11], [-5.99, -1.09, 17.21], [-12.52, 0.19, 17.68], [-11.45, -3.63, 17.92], [-9.03, -4.09, 18.64], [-10.02, -2.16, 18.81], [-9.03, -0.24, 18.98], [-6.46, -0.71, 19.68], [-9.99, 1.28, 19.96], [-11.01, -3.22, 20.42], [-8.57, -2.43, 20.51], [-7.55, -1.08, 21.02], [-13.63, 0.26, 21.58], [-11.05, 1.06, 21.73], [-10.03, -3.44, 22.19], [-6.46, -1.51, 22.34], [-9.07, -1.93, 23.27], [-0.11, 0.11, 23.3], [-11.38, -3.98, 23.59], [-11.25, 1.35, 24.34], [-7.49, -2.55, 24.35], [-6.26, -0.9, 24.74], [-1.68, 1.25, 36.2], [-12.74, -2.13, 35.93], [-12.11, -3.58, 33.78], [-2.31, 2.7, 33.85], [-1.67, 1.25, 31.44], [-12.73, -2.13, 31.44], [-12.16, -3.63, 29.14], [-2.34, 2.68, 29.16], [-1.82, 1.02, 26.12], [-13.0, -2.39, 26.94], [-10.03, -2.61, 36.2], [-8.57, -0.2, 35.93], [-7.94, -1.65, 33.78], [-10.65, -1.16, 33.85], [-10.02, -2.61, 31.44], [-8.56, -0.19, 31.44], [-8.02, -1.64, 29.14], [-10.78, -1.2, 29.0], [-10.19, -2.39, 26.61], [-8.63, -0.14, 26.98], [-5.85, -0.68, 36.2], [-4.39, 1.74, 35.93], [-3.77, 0.29, 33.78], [-6.48, 0.77, 33.85], [-5.85, -0.68, 31.44], [-4.39, 1.74, 31.44], [-3.79, 0.26, 29.05], [-6.51, 0.75, 29.03], [-5.91, -0.8, 26.69], [-4.42, 1.74, 26.87], [-2.93, 4.15, 36.2], [-11.49, -5.03, 35.93], [-13.37, -0.68, 33.78], [-1.05, -0.2, 33.85], [-2.93, 4.15, 31.44], [-11.48, -5.02, 31.44], [-13.4, -0.66, 29.03], [-1.16, -0.25, 28.96], [-2.95, 4.14, 26.72], [-11.51, -4.88, 26.9], [-11.28, 0.29, 36.2], [-7.32, -3.09, 35.93], [-9.19, 1.25, 33.78], [-9.4, -4.06, 33.85], [-11.27, 0.29, 31.44], [-7.31, -3.09, 31.44], [-9.24, 1.23, 29.12], [-9.41, -4.05, 29.02], [-11.42, 0.44, 26.22], [-7.42, -3.09, 26.96], [-7.11, 2.22, 36.2], [-3.14, -1.16, 35.93], [-5.02, 3.18, 33.78], [-5.23, -2.13, 33.85], [-7.1, 2.22, 31.44], [-3.13, -1.16, 31.44], [-5.07, 3.13, 29.09], [-5.29, -2.17, 29.14], [-7.17, 2.0, 26.24], [-3.36, -1.44, 26.86]], "largest_force_eV_per_A": 0.027}, "notes_on_the_results": {"warnings": ["Zr₃GeO₈'s bare levels, and so the dipole, are those of its partly filled plane, and may be far from a real surface's. So may the line-up, where the crystals hardly bond."]}, "run_times": ["structure search with the learned potential PET-MAD and D3 (204 atoms): 799 s on 16 vCPUs (AMD EPYC).", "r²SCAN+rVV10 potentials and edges of a bulk crystal in our DFT code (12 atoms): 9 s on 16 vCPUs (Intel Xeon).", "HSE06 band edges of a bulk crystal in our DFT code (12 atoms): 13 s on 16 vCPUs (AMD EPYC).", "r²SCAN+rVV10 relaxation of a slab in our DFT code, 7 runs (60 to 204 atoms): 122 to 3,429 s each on 16 vCPUs (AMD EPYC, Intel Xeon).", "r²SCAN+rVV10 single point of a slab in our DFT code, 7 runs (60 to 204 atoms): 55 to 425 s each on 16 vCPUs (AMD EPYC, Intel Xeon)."]}